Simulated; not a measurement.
{"material": "Pa-3 RuS₂(100) on P4/nmm BiOBr(001)", "family": "junctions of semiconductors and insulators", "design": {"substrate": "BiOBr", "film": "RuS2", "fit": 1}, "method": "One abrupt interface between two stoichiometric slabs in vacuum, at 0 K, with the film strained to the substrate. Indices are on the axes of each space group's standard setting. Each crystal was relaxed beforehand in r²SCAN+rVV10 in VASP. The learned potential PET-MAD ranked its faces and endings, and with D3 chose the arrangement, and but for magnetic metals and some other magnets set the film's thinning and inner displacements and each slab's far face, which DFT holds as they are. r²SCAN+rVV10 in our DFT code (PAW, 480 eV, dipole correction) relaxed up to 6 Å on each side of the interface, and the same atoms of each slab alone, for up to three pairs of endings. The values are those of the pair with the highest work of separation less the cost of its two cuts, which is the potential's less what the bare slabs gain in DFT. Band edges are those of the unstrained bulk crystals in HSE06, plus any spin–orbit shift, lined up by the atoms' potentials in each slab's middle, and followed to the interface along any field there. The spin–orbit shifts of BiOBr are HSE06's own, on that build. They're how far the whole zone's edges move, against the mean potential, when the coupling is turned on. The spin–orbit shifts of RuS₂ are from r²SCAN in VASP.", "check_against_measurements": {"summary": "The valence offsets were compared with published measurements on 103 pairs, whatever face was measured, and the conduction offsets on 40, many of them derived from measured gaps. They were 0.91 and 0.93 eV off (root mean square). Half of the valence offsets were within 0.38 eV, but 19 missed by over 1 eV, and the worst by 3.9 eV. Sorted afterwards, those with a face that is said to be made neutral by a partly filled plane, or with a warning of a field, did no better than predicting no change, and those with a gap of over 6 eV were about 1.2 eV off. The work and the dipole are unchecked. About a fifth of the library was added after this comparison: most of its magnets, ordered alloys and semimetals, every crystal of over 24 atoms, and those with Pr, Nd or a noble gas.", "properties": {"valence offset": {"bar": "missed, with a mean error in a change of 0.92 eV, against a bar of 0.35 and 1.76 for predicting no change", "least_change_taken_as_resolved": "0.95 eV"}, "conduction offset": {"bar": "missed, with a mean error in a change of 0.70 eV, against a bar of 0.35 and 1.42 for predicting no change", "least_change_taken_as_resolved": "0.95 eV"}}}, "warnings": ["Nothing tests how far the two crystals would react in time, or whether this interface could be grown. Other faces, endings or oxygen contents can give very different values."], "caution": "Some of these results are doubtful; see the notes after them.", "substrate": {"formula": "BiOBr", "space_group": "P4/nmm", "lattice_lengths_A": [3.926, 3.926, 8.146], "face": "(001)", "cells_in_the_ending": 1, "outer_planes_before_relaxing": "Br, Bi at 1.5 Å, O₂ at 2.8 Å", "on_the_relaxed_bare_face": "each element's outermost atom lies at a depth of 0.0 Å for Br, 1.6 Å for Bi and 2.8 Å for O", "hse06_gap_eV": 2.68, "r2scan_rvv10_gap_without_spin_orbit_coupling_eV": 2.52, "spin_orbit_coupling_included": true, "bare_ionisation_energy_eV": 7.82, "bare_electron_affinity_eV": 5.14}, "film": {"formula": "RuS2", "space_group": "Pa-3", "lattice_lengths_A": [5.618, 5.618, 5.618], "face": "(100)", "cells_in_the_ending": 1, "outer_planes_before_relaxing": "S₂, Ru₂ at 0.6 Å, S₂ at 1.3 Å, S₂ at 2.8 Å", "on_the_relaxed_bare_face": "each element's outermost atom lies at a depth of 0.0 Å for S and 0.7 Å for Ru", "note": "The lattice lengths are the unstrained crystal's, and the bare levels the strained film's.", "hse06_gap_eV": 1.74, "r2scan_rvv10_gap_without_spin_orbit_coupling_eV": 0.89, "spin_orbit_coupling_included": true, "bare_ionisation_energy_eV": 6.07, "bare_electron_affinity_eV": 4.33}, "fit": "1 cell of RuS₂(100) on 2 of BiOBr(001), with [001] along [110], in 30.8 Å² and 84 atoms; the film is strained by −1.2% and −1.2% in the plane and +0.5% along its normal", "values": {"valence_offset_eV": 1.95, "conduction_offset_eV": 1.02, "work_of_separation_J_per_m2": 0.79, "shortest_distance_across_A": 2.68, "interface_dipole_eV": 0.2, "alignment": "staggered (type II), with the lower conduction edge in BiOBr and the higher valence edge in RuS₂"}, "standard_errors": {}, "definitions": {"valence_offset_eV": "The film's valence edge less the substrate's.", "conduction_offset_eV": "The film's conduction edge less the substrate's.", "work_of_separation_J_per_m2": "The energy to part the interface into two relaxed slabs, with the film still strained.", "shortest_distance_across_A": "The shortest distance between an atom of the substrate and one of the film.", "interface_dipole_eV": "How far joining raises the film's levels against the substrate's, from where a common vacuum level puts them."}, "search": ["the learned potential PET-MAD, with D3's dispersion, relaxed 32 placings, and has a work of separation of 0.81 J/m² for this one", "BiOBr ends, before relaxing and in one cell of its face, in Br, Bi at 1.5 Å, O₂ at 2.8 Å", "RuS₂ ends, before relaxing and in one cell of its face, in S₂, Ru₂ at 0.6 Å, S₂ at 1.3 Å, S₂ at 2.8 Å"], "other_endings": [], "bonding": "shortest distance across 2.68 Å (Ru–Br, the film's atom first); contacts within 1.17 times their covalent radii and 0.7 Å of both atoms' shortest: Ru–Br 6.5 per nm² at 2.68–2.69 Å", "structure": {"cell_A": [[3.926, 3.926, 0.0], [-3.926, 3.926, 0.0], [0.0, 0.0, 60.48]], "symbols": "Br Bi O O Bi Br Br Bi O O Bi Br Br Bi O O Bi Br Br Bi O O Bi Br Br Bi O O Bi Br Br Bi O O Bi Br S S Ru Ru S S S S Ru Ru S S S S Ru Ru S S S S Ru Ru S S S S Ru Ru S S S S Ru Ru S S S S Ru Ru S S S S Ru Ru S S", "substrate_atoms": 36, "positions_from_the_learned_potential_A": [[-1.97, 3.93, 7.8], [-0.01, 1.96, 9.4], [3.92, 3.93, 10.64], [1.96, 1.96, 10.64], [-1.97, 3.93, 11.88], [-0.0, 1.96, 13.42], [-1.96, 3.93, 15.98], [-0.0, 1.96, 17.53], [0.0, 0.0, 18.77], [1.96, 1.96, 18.77], [-1.96, 3.93, 20.02], [-0.0, 1.96, 21.57], [-1.96, 3.93, 24.12], [-0.0, 1.97, 25.6], [0.0, 7.85, 26.89], [1.96, 1.96, 26.89], [-1.95, 3.93, 28.08], [0.13, 1.83, 29.67], [1.96, 3.93, 7.8], [-0.01, 5.89, 9.4], [-0.0, 3.93, 10.64], [1.96, 5.89, 10.64], [1.96, 3.93, 11.88], [-0.0, 5.89, 13.42], [1.96, 3.93, 15.98], [-0.0, 5.89, 17.53], [-0.0, 3.93, 18.77], [1.96, 5.89, 18.77], [1.96, 3.93, 20.02], [-0.0, 5.89, 21.57], [1.96, 3.93, 24.12], [-0.0, 5.89, 25.6], [0.0, 3.93, 26.87], [-1.96, 1.97, 26.87], [1.96, 3.94, 28.08], [-0.13, 6.02, 29.67], [0.51, 1.61, 52.67], [-0.35, 6.4, 52.68], [-2.36, 3.55, 51.95], [1.59, 3.52, 51.95], [-1.24, 1.59, 51.41], [-0.37, 4.64, 51.41], [1.63, 2.73, 49.87], [-3.15, 3.6, 49.86], [-0.32, 5.59, 49.2], [-0.3, 1.64, 49.2], [1.65, 4.51, 48.55], [-1.38, 3.61, 48.55], [0.57, 1.66, 47.01], [-0.31, 6.46, 47.01], [-2.27, 3.62, 46.38], [1.65, 3.62, 46.38], [-1.19, 1.66, 45.74], [-0.31, 4.7, 45.74], [1.65, 2.74, 44.19], [-3.15, 3.62, 44.19], [-0.31, 5.58, 43.55], [-0.31, 1.66, 43.55], [1.65, 4.49, 42.92], [-1.4, 3.62, 42.91], [0.57, 1.66, 41.37], [-0.31, 6.46, 41.37], [-2.27, 3.62, 40.73], [1.65, 3.62, 40.73], [-1.19, 1.66, 40.09], [-0.31, 4.7, 40.09], [1.65, 2.74, 38.54], [-3.15, 3.62, 38.54], [-0.31, 5.58, 37.9], [-0.31, 1.66, 37.9], [1.65, 4.49, 37.27], [-1.4, 3.62, 37.26], [0.57, 1.65, 35.72], [-0.31, 6.46, 35.72], [-2.27, 3.61, 35.08], [1.65, 3.62, 35.08], [-1.19, 1.65, 34.43], [-0.32, 4.7, 34.43], [1.63, 2.71, 32.89], [-3.19, 3.6, 32.89], [-0.33, 5.51, 32.34], [-0.38, 1.64, 32.34], [1.64, 4.45, 31.69], [-1.44, 3.61, 31.7]], "relaxed_positions_A": [[-1.97, 3.93, 7.8], [-0.01, 1.96, 9.4], [3.92, 3.93, 10.64], [1.96, 1.96, 10.64], [-1.97, 3.93, 11.88], [0.0, 1.96, 13.42], [-1.96, 3.93, 15.98], [0.0, 1.96, 17.53], [0.0, 0.0, 18.77], [1.96, 1.96, 18.77], [-1.96, 3.93, 20.02], [0.0, 1.96, 21.57], [-1.96, 3.93, 24.12], [-0.0, 1.96, 25.67], [-0.0, 7.85, 26.92], [1.96, 1.96, 26.92], [-1.95, 3.93, 28.16], [0.15, 1.83, 29.68], [1.96, 3.93, 7.8], [-0.01, 5.89, 9.4], [-0.0, 3.93, 10.64], [1.96, 5.89, 10.64], [1.96, 3.93, 11.88], [0.0, 5.89, 13.42], [1.96, 3.93, 15.98], [0.0, 5.89, 17.53], [0.0, 3.93, 18.77], [1.96, 5.89, 18.77], [1.96, 3.93, 20.02], [0.0, 5.89, 21.57], [1.96, 3.93, 24.12], [-0.0, 5.89, 25.67], [-0.0, 3.93, 26.91], [-1.96, 1.96, 26.91], [1.96, 3.94, 28.16], [-0.14, 6.04, 29.68], [0.52, 1.62, 52.64], [-0.34, 6.4, 52.65], [-2.35, 3.56, 51.92], [1.6, 3.53, 51.92], [-1.24, 1.6, 51.38], [-0.36, 4.65, 51.38], [1.64, 2.74, 49.84], [-3.15, 3.6, 49.83], [-0.31, 5.59, 49.17], [-0.29, 1.65, 49.17], [1.66, 4.51, 48.52], [-1.38, 3.62, 48.52], [0.57, 1.66, 46.98], [-0.3, 6.46, 46.98], [-2.27, 3.62, 46.35], [1.66, 3.62, 46.35], [-1.18, 1.66, 45.71], [-0.31, 4.71, 45.71], [1.66, 2.75, 44.16], [-3.14, 3.63, 44.16], [-0.3, 5.59, 43.52], [-0.31, 1.66, 43.52], [1.66, 4.5, 42.89], [-1.39, 3.62, 42.88], [0.57, 1.66, 41.34], [-0.3, 6.46, 41.34], [-2.27, 3.62, 40.7], [1.66, 3.62, 40.7], [-1.18, 1.66, 40.06], [-0.31, 4.71, 40.06], [1.66, 2.75, 38.51], [-3.14, 3.63, 38.51], [-0.3, 5.59, 37.87], [-0.31, 1.66, 37.87], [1.66, 4.5, 37.24], [-1.39, 3.62, 37.23], [0.57, 1.66, 35.7], [-0.31, 6.47, 35.7], [-2.27, 3.62, 35.06], [1.66, 3.62, 35.06], [-1.19, 1.65, 34.41], [-0.31, 4.7, 34.41], [1.64, 2.71, 32.87], [-3.18, 3.6, 32.87], [-0.33, 5.51, 32.3], [-0.38, 1.64, 32.3], [1.66, 4.44, 31.65], [-1.45, 3.62, 31.65]], "largest_force_eV_per_A": 0.058}, "notes_on_the_results": {"warnings": ["The comparison with measurements had no search of the whole zone, and took every spin–orbit shift from r²SCAN, so it doesn't test how the edges of BiOBr are found here."]}, "run_times": ["structure search with the learned potential PET-MAD and D3 (84 atoms): 245 s on 16 vCPUs (AMD EPYC).", "r²SCAN+rVV10 potentials and edges of a bulk crystal in our DFT code, 2 runs (6 to 12 atoms): 5 to 6 s each on 16 vCPUs (AMD EPYC).", "HSE06 band edges of a bulk crystal in our DFT code, 2 runs (6 to 12 atoms): 8 to 9 s each on 16 vCPUs (AMD EPYC).", "r²SCAN+rVV10 relaxation of a slab in our DFT code, 3 runs (36 to 84 atoms): 51 to 352 s each on 16 vCPUs (Intel Xeon).", "r²SCAN+rVV10 single point of a slab in our DFT code, 3 runs (36 to 84 atoms): 27 to 100 s each on 16 vCPUs (Intel Xeon).", "HSE06 band edges of BiOBr, at listed points and over the zone, in our DFT code (6 atoms): 13 s on 16 vCPUs (AMD EPYC).", "HSE06 band edges of BiOBr over the zone, without and with spin–orbit coupling, each started from r²SCAN, in our DFT code (6 atoms): 175 s on 16 vCPUs (Intel Xeon).", "HSE06 band edges of RuS₂, at listed points and over the zone, in our DFT code (12 atoms): 17 s on 16 vCPUs (Intel Xeon)."]}